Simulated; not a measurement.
{"series": "Adsorption of ammonia and the methylamines on α-cristobalite SiO₂(101) with 2.4 OSiMe₃ and 2.4 OH per nm²", "what_changes": "the number of methyl groups", "about": "These values are gathered from the members' own records, and the series may have further members that aren't given here. A pair of members is compared in the methods that have both. The methods disagree on it if two put it in opposite orders, each by more than any stated margin, and it's otherwise too close to tell if one is within that margin. Signs are counted likewise. A percentage is null where the mean size is within the margin. Agreement between methods doesn't show that they're right.", "quantities": [{"quantity": "adsorption energy, in eV", "methods_and_checks": ["Plane-wave PAW DFT, with one adsorbate in a periodic slab's cell. A learned potential proposed the poses, r²SCAN+rVV10 relaxed the best, and the other functionals took its lowest structure, which they relaxed again on metals and left as it was elsewhere, so another form may be lower in them. Each value is for the lowest structure found in which the adsorbate stays whole, counted from the clean slab and the free adsorbate, and is negative for binding. A member that reacted in every start, or in effect in its lowest structure, is missing. Reactions weren't searched for and no barrier was calculated, so a member with no remark on a lower product may be only metastable too. Members can also differ in their cell, as each one's coverage shows, and unlike surfaces in their slab's thickness and in how fully they're ended."], "members": [{"member": "NH3", "note": "0.6 per nm²; hydrogen-bonded, reaching below the outermost atoms; its class is unchecked against measurements", "r²SCAN+rVV10": -0.77, "rev-vdW-DF2": -0.72, "RPBE-D3": -0.67, "HSE06-D3": -0.73, "ωB97M-V": -0.71}, {"member": "MeNH2", "note": "0.6 per nm²; hydrogen-bonded, reaching below the outermost atoms; its class is unchecked against measurements; its own record has a doubt", "r²SCAN+rVV10": -0.82, "rev-vdW-DF2": -0.8, "RPBE-D3": -0.78, "HSE06-D3": -0.82, "ωB97M-V": -0.77}, {"member": "HNMe2", "note": "0.6 per nm²; hydrogen-bonded, reaching below the outermost atoms; its class is unchecked against measurements; its own record has a doubt", "r²SCAN+rVV10": -0.69, "rev-vdW-DF2": -0.65, "RPBE-D3": -0.65, "HSE06-D3": -0.66, "ωB97M-V": -0.67}, {"member": "NMe3", "note": "0.6 per nm²; hydrogen-bonded, reaching below the outermost atoms; its class is unchecked against measurements; its own record has a doubt", "r²SCAN+rVV10": -0.64, "rev-vdW-DF2": -0.56, "RPBE-D3": -0.53, "HSE06-D3": -0.61, "ωB97M-V": -0.68}], "agreement": {"margin": 0.05, "all methods": {"on_each_member's_sign": {"agree": 4, "disagree": 0}, "on_each_pair's_order": {"agree": 2, "disagree": 0, "too_close_to_tell": 4}}, "rev-vdW-DF2 against r²SCAN+rVV10": {"on_each_member's_sign": {"agree": 4, "disagree": 0}, "on_each_pair's_order": {"agree": 4, "disagree": 0, "too_close_to_tell": 2}, "mean_difference": 0.0475, "mean_absolute_difference_as_percent_of_the_mean_size": 6.5, "mean_absolute_difference_in_changes_between_members_as_percent_of_their_mean_size": 30.6}, "RPBE-D3 against r²SCAN+rVV10": {"on_each_member's_sign": {"agree": 4, "disagree": 0}, "on_each_pair's_order": {"agree": 3, "disagree": 0, "too_close_to_tell": 3}, "mean_difference": 0.0725, "mean_absolute_difference_as_percent_of_the_mean_size": 9.9, "mean_absolute_difference_in_changes_between_members_as_percent_of_their_mean_size": 43.5}, "HSE06-D3 against r²SCAN+rVV10": {"on_each_member's_sign": {"agree": 4, "disagree": 0}, "on_each_pair's_order": {"agree": 4, "disagree": 0, "too_close_to_tell": 2}, "mean_difference": 0.025, "mean_absolute_difference_as_percent_of_the_mean_size": 3.4, "mean_absolute_difference_in_changes_between_members_as_percent_of_their_mean_size": 19.4}, "ωB97M-V against r²SCAN+rVV10": {"on_each_member's_sign": {"agree": 4, "disagree": 0}, "on_each_pair's_order": {"agree": 2, "disagree": 0, "too_close_to_tell": 4}, "mean_difference": 0.0225, "mean_absolute_difference_as_percent_of_the_mean_size": 5.8, "mean_absolute_difference_in_changes_between_members_as_percent_of_their_mean_size": 53.2}}}]}